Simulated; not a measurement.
{"property": "energy of slip along a plane", "host": "C", "host_structure": "diamond-cubic", "slip": "slip by 1/2[1 -1 0] on (1 1 1), in the shuffle set", "condition": "−2% of biaxial strain", "series": ["The slip by 1/2[1 -1 0] on (1 1 1), in the shuffle set in diamond-cubic C, by biaxial strain"], "definition": "It's the generalised stacking-fault energy: the excess over the perfect crystal, for each unit of area, as the crystal above a plane slips on that below. Its highest value is the unstable fault energy, and isn't a dislocation's Peierls barrier. On the straight path the atoms and the cell relax only along the normal. Its second half mirrors its first. On the free path they also relax sideways, at right angles to the vector. No atom relaxes along the vector, and the plane keeps its smallest cell, so a lower route may exist. The strain lies in the fault's plane, and the crystal is free along the normal.", "method": "r²SCAN, with plane waves and PAW, in a leaning periodic cell of 22 atoms with no vacuum, and one slip plane in its 23 Å. The learned potential PET-MAD mapped 99 shifts, up to 0.9 Å to either side of the straight path, in the unstrained neutral crystal. Its lowest route gave the free path's starts. The plane waves faded out smoothly about a cutoff of 390 eV, with Gaussian smearing of 0.05 eV, and energies are taken to zero width. It was relaxed on 11×11×1 k-points, and its energy is on 19×19×1. The DFT code's search for lower electronic states ran on each final structure, and included magnetic ones. HSE06, PBEsol and LDA repeated the highest points as single points on r²SCAN's structures, at 390, 390 and 390 eV. The structures were scaled by 0.998 for PBEsol and 0.992 for LDA, which brings the pure host to that functional's own volume. HSE06 took the coarser mesh, and its energies add r²SCAN's change from that to the finer one. There is no spin–orbit coupling, and no vibration or temperature. Neighbours are listed out to 1.88 Å, or to 1.22 times the nearest one's distance if that is more.", "known_errors": "The energy of slip hasn't been checked against measurements. Cells half as long again moved six curves' tops by 0.3% on average. A search on a wider grid, with about four times the points, found no lower unbroken path for any of 20 curves drawn at random. The effect of strain or of carriers hasn't been checked against measurements.", "geometry_r2SCAN": {"vector_in_the_printed_cells_ang": [1.233, -2.136, 0.0], "its_length_ang": 2.467, "gap_between_the_atomic_planes_ang": 1.542}, "straight_path": {"highest_energy_mJ_per_m2": {"r2SCAN": 9384, "HSE06": 10374, "PBEsol": 9854, "LDA": 10191}, "agreement": "The methods agree on the sign. They span 990, or 10% of their mean size.", "its_share_of_the_vector": 0.5, "steepest_slope_r2SCAN_GPa": 139.42, "curve_r2SCAN": {"share_of_the_vector": [0.1, 0.2, 0.3, 0.4, 0.5], "energy_mJ_per_m2": [813, 3168, 6501, 9044, 9384], "restoring_stress_GPa": [65.56, 122.21, 135.75, 41.65, 0.0], "expansion_along_the_normal_ang": [0.01, 0.05, 0.16, 0.5, 0.74], "gap_on_the_mesh_eV": [4.19, 2.99, 1.07, 0.42, 1.1], "largest_moment_muB": [0.0, 0.0, 0.0, 0.3, 0.45], "shortest_distance_across_the_plane_ang": ["C–C 1.57", "C–C 1.65", "C–C 1.86", "C–C 2.33", "C–C 2.69"]}, "at_the_highest_point_r2SCAN": {"on_the_coarser_mesh_mJ_per_m2": 9384, "nearest_inequivalent_atoms": [{"element": "C", "height_ang": -5.26, "neighbours_ang": "3 C at 1.514, 1 C at 1.551", "bader_charge_e": 0.0, "moment_muB": -0.01}, {"element": "C", "height_ang": -3.71, "neighbours_ang": "3 C at 1.510, 1 C at 1.551", "bader_charge_e": 0.0, "moment_muB": -0.02}, {"element": "C", "height_ang": -3.21, "neighbours_ang": "3 C at 1.510, 1 C at 1.616", "bader_charge_e": -0.02, "moment_muB": -0.08}, {"element": "C", "height_ang": -1.59, "neighbours_ang": "3 C at 1.479, 1 C at 1.616", "bader_charge_e": 0.05, "moment_muB": -0.07}, {"element": "C", "height_ang": -1.19, "neighbours_ang": "3 C at 1.479", "bader_charge_e": -0.03, "moment_muB": -0.45}], "cell_ang": [[2.467, 0.0, 0.0], [1.233, 2.136, 0.0], [0.617, 0.356, 23.396]], "atoms_ang": ["C 1.233 0.712 0.366", "C 2.467 1.424 0.883", "C 2.467 1.424 2.426", "C 3.700 2.136 2.942", "C 3.700 2.136 4.486", "C 1.233 0.712 5.001", "C 1.233 0.712 6.552", "C 2.467 1.424 7.054", "C 2.467 1.424 8.670", "C 3.700 2.136 9.069", "C 1.850 1.068 11.457", "C 3.084 1.780 11.856", "C 3.084 1.780 13.472", "C 0.617 0.356 13.974", "C 0.617 0.356 15.525", "C 1.850 1.068 16.040", "C 1.850 1.068 17.584", "C 3.084 1.780 18.100", "C 3.084 1.780 19.643", "C 0.617 0.356 20.160", "C 0.617 0.356 21.703", "C 1.850 1.068 22.219"]}}, "free_path": {"highest_energy_mJ_per_m2": {"r2SCAN": 9059, "HSE06": 9988, "PBEsol": 8990, "LDA": 9278}, "agreement": "The methods agree on the sign. They span 998, or 11% of their mean size.", "its_share_of_the_vector": 0.5, "curve_r2SCAN": {"share_of_the_vector": [0.1, 0.2, 0.3, 0.4, 0.5, 0.54, 0.6, 0.7, 0.8, 0.9], "energy_mJ_per_m2": [812, 3152, 6440, 8807, 9059, 9030, 8807, 6440, 3152, 812], "restoring_stress_GPa": [65.38, 121.1, 133.08, 44.46, 0.0, -6.47, -44.46, -133.08, -121.1, -65.38], "expansion_along_the_normal_ang": [0.01, 0.04, 0.16, 0.38, 0.58, 0.56, 0.38, 0.16, 0.04, 0.01], "move_to_the_side_ang": [-0.01, -0.05, -0.11, -0.31, -0.51, -0.47, -0.31, -0.11, -0.05, -0.01], "gap_on_the_mesh_eV": [4.18, 2.89, 0.9, 0.0, 0.66, 0.65, 0.0, 0.9, 2.89, 4.18], "largest_moment_muB": [0.0, 0.0, 0.0, 0.13, 0.37, 0.36, 0.13, 0.0, 0.0, 0.0], "shortest_distance_across_the_plane_ang": ["C–C 1.57", "C–C 1.65", "C–C 1.86", "C–C 2.23", "C–C 2.58", "C–C 2.51", "C–C 2.23", "C–C 1.86", "C–C 1.65", "C–C 1.57"]}, "at_the_highest_point_r2SCAN": {"on_the_coarser_mesh_mJ_per_m2": 9060, "nearest_inequivalent_atoms": [{"element": "C", "height_ang": -5.18, "neighbours_ang": "3 C at 1.514, 1 C at 1.550", "bader_charge_e": 0.0, "moment_muB": 0.01}, {"element": "C", "height_ang": -3.63, "neighbours_ang": "3 C at 1.511, 1 C at 1.550", "bader_charge_e": 0.0, "moment_muB": 0.02}, {"element": "C", "height_ang": -3.13, "neighbours_ang": "3 C at 1.511, 1 C at 1.606", "bader_charge_e": -0.02, "moment_muB": 0.07}, {"element": "C", "height_ang": -1.52, "neighbours_ang": "3 C at 1.483, 1 C at 1.606", "bader_charge_e": 0.05, "moment_muB": 0.06}, {"element": "C", "height_ang": -1.11, "neighbours_ang": "3 C at 1.483", "bader_charge_e": -0.04, "moment_muB": 0.37}], "cell_ang": [[2.467, 0.0, 0.0], [1.233, 2.136, 0.0], [0.172, 0.099, 23.232]], "atoms_ang": ["C 1.393 0.804 0.457", "C 2.626 1.516 0.974", "C 2.626 1.516 2.516", "C 3.859 2.228 3.033", "C 3.859 2.228 4.577", "C 1.393 0.804 5.092", "C 1.392 0.804 6.641", "C 2.626 1.516 7.146", "C 2.620 1.513 8.753", "C 3.851 2.224 9.164", "C 1.572 0.908 11.379", "C 2.803 1.619 11.791", "C 2.798 1.616 13.397", "C 0.331 0.191 13.902", "C 0.331 0.191 15.452", "C 1.565 0.903 15.967", "C 1.565 0.903 17.510", "C 2.798 1.615 18.027", "C 2.798 1.615 19.570", "C 0.331 0.191 20.086", "C 0.331 0.191 21.629", "C 1.564 0.903 22.146"]}}, "perfect_crystal_r2SCAN": {"space_group": "Fd-3m (227)", "unstrained_cell_to_which_the_indices_refer": {"a_ang": 3.56, "b_ang": 3.56, "c_ang": 3.56, "alpha": 90.0, "beta": 90.0, "gamma": 90.0}, "bulk_modulus_at_fixed_shape_and_sites_GPa": 452, "unstrained_gap_eV": 4.36, "stress_xx_yy_zz_GPa_tension_positive": [-28.3, -28.3, 0.0], "atoms": [{"element": "C", "neighbours_ang": "3 C at 1.515, 1 C at 1.542", "bader_charge_e": 0.0}]}, "run_times": ["r²SCAN relaxation of the perfect crystal, in the DFT code (2 atoms): 6 s on 8 vCPUs (AMD EPYC).", "a search of paths of slip on the learned potential PET-MAD (12 atoms): 23 s on 16 vCPUs (AMD EPYC).", "r²SCAN single points of the perfect crystal, in the DFT code (22 atoms): 52 s on 8 vCPUs (Intel Xeon).", "r²SCAN relaxations and single points along a slip, in the DFT code, 4 runs (22 atoms): 136 to 2,121 s each on 16 vCPUs (AMD EPYC, Intel Xeon).", "HSE06 single points on r²SCAN's structures, in the DFT code (22 atoms): 317 s on 16 vCPUs (Intel Xeon Platinum 8488C).", "PBEsol search for the perfect crystal's volume, in the DFT code (2 atoms): 3 s on 8 vCPUs (AMD EPYC).", "PBEsol single points on r²SCAN's structures, in the DFT code (22 atoms): 60 s on 16 vCPUs (Intel Xeon Platinum 8488C).", "LDA search for the perfect crystal's volume, in the DFT code (2 atoms): 3 s on 8 vCPUs (AMD EPYC).", "LDA single points on r²SCAN's structures, in the DFT code (22 atoms): 37 s on 16 vCPUs (Intel Xeon 6975P-C)."]}